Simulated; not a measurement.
{"property": "nucleation of a metal on a surface: a small cluster, flat against heaped", "metal": "Ru", "atoms": 5, "substrate": "monolayer MoTe₂", "series": ["Ru clusters on monolayer MoTe₂, by the number of atoms", "Clusters of 5 atoms on monolayer MoTe₂, by the metal", "Clusters of 5 Ru atoms, by the substrate"], "slab": "It's one free-standing layer. Its cell has 48 atoms.", "method": "Plane-wave PAW DFT, with a dipole correction, a 2×2 k-mesh and 0.03 eV of Gaussian smearing, from which the energies are extrapolated to none. r²SCAN+rVV10 (cutoff 450 eV) chose the structures. PBEsol (420 eV) and rev-vdW-DF2 (420 eV) relaxed those again wherever they give a value, with no wider search. Each of these has its own lattice constant. In the DFT code each final energy had a search for lower electronic states with collinear spins, which doesn't try every magnetic order. There is no spin–orbit, zero-point or thermal term, and no vibrations were calculated. The free atom is in each method's lowest state, which needn't be the real atom's.", "search": "The learned potentials PET-MAD-S v1.6.0 and PET-OMat-S v1.0.0 (with D3) and a third one relaxed 570 random, grown and altered starts, some of them as deep as the lone adatom, and any that split or came within 4.3 Å of its periodic image was dropped. r²SCAN+rVV10 at 450 eV on a 1×1 k-mesh shifted off Γ began to relax 24 of their low structures, and went on with 8, of which 4 had the full settings. A potential also chose some of the relaxations' steps, but every structure here ends on DFT's own forces (at most 0.06 eV/Å, or 0.08 in the other relaxed methods). The lone adatom was relaxed from a structure that another search had found.", "definitions": "A cluster is heaped if an atom sits on top of others, or stands over 1.2 Å above one and clearly further from the slab, so an upright one counts. Any other is called flat, and can be tilted, puckered or even three-dimensional. Either may be a saddle. One under which a bond of the slab has parted counts apart, as reacted. Reactions, alloying and defects weren't searched for. But for their difference, the energies are of the lower of flat and heaped, and a positive binding is a gain.", "known_errors": "This method missed our own marks against measurements. In r²SCAN+rVV10, dimers' binding on metals had a median error of 47% (0.09 eV; always guessing the measured median gives 34%), too strong in 6 of 14, with the right sign in 10 of 11 changes over 0.1 eV. Lone atoms' binding, nearly all on metals, had a median error of 26% (0.53 eV; always guessing the measured median gives 15%), too strong in 21 of 26, with the right sign in 48 of 62 changes over 0.1 eV. Whether the flat cluster of six is the lower gave the observed wetting in 50 of 59 pairs, and wrongly said 'wets' in 9 and 'does not wet' in 0, while guessing that metals alone are wetted gets 50. No nitride, silica or passivated face was among these. A search of twice the effort from another seed, on 25 random pairs of this sort, ended over 0.1 eV lower for 8 of 129 structures and as much higher for 1 (by at most 1.2 eV, or 11% of that one's binding against free atoms). It found 6 forms that the first hadn't, and missed 3. With a denser mesh (and a metal one layer thicker) or a wider sheet, the binding per atom of 12 clusters of four against free atoms moved by at most 0.09 eV (2%). Heaped less flat moved by at most 0.11 eV (10% of its mean size), but for one case whose new search missed the lowest heap, by 2.0 eV.", "doubts": ["Some of these results are doubtful; see the notes after them."], "note": "Its flat form's atoms differ in height by 1.2 Å, so that form isn't a level layer.", "energies_eV": {"heaped less flat, for the whole cluster (positive if flat is lower)": {"r²SCAN+rVV10": -0.99, "PBEsol": -0.84, "rev-vdW-DF2": -0.91}, "binding per atom, against lone adatoms": {"r²SCAN+rVV10": -0.26, "PBEsol": -0.1, "rev-vdW-DF2": -0.15}, "binding of the last atom, against a lone adatom": {"r²SCAN+rVV10": 0.12, "PBEsol": 0.14, "rev-vdW-DF2": 0.2}, "energy per atom over the bulk metal": {"r²SCAN+rVV10": 2.79, "PBEsol": 2.82, "rev-vdW-DF2": 2.76}, "binding per atom, against free atoms": {"r²SCAN+rVV10": 3.88, "PBEsol": 4.95, "rev-vdW-DF2": 4.4}, "binding against two clusters, of 3 and 2 atoms": {"r²SCAN+rVV10": 3.36, "PBEsol": 3.85, "rev-vdW-DF2": 3.87}}, "agreement_on_the_sign": {"heaped less flat, for the whole cluster (positive if flat is lower)": "all 3 methods agree", "binding per atom, against lone adatoms": "all 3 methods agree"}, "reacted_over_the_lowest_intact_in_r²SCAN+rVV10_eV": -8.38, "structures_in_r²SCAN+rVV10": {"surface_cell_ang": [[14.16, 0.0], [7.08, 12.26]], "flat": {"shape": "three-dimensional", "raised_atoms": 0, "distances_between_neighbours_ang": [2.3, 2.32, 2.39, 2.4, 2.77], "each_atom's_nearest_in_the_slab_ang": ["Te 3.28", "Te 2.84, Te 2.87", "Te 2.43, Te 2.65, Te 2.72", "Te 2.51, Te 2.57, Te 2.63", "Te 2.45, Te 2.50, Te 2.62"], "heights_over_the_clean_slab's_highest_atom_but_H_ang": [2.51, 2.09, 1.37, 1.35, 1.34], "largest_move_of_a_slab_atom_but_H_ang": 0.42, "bader_charge_e": -0.32, "atoms'_Hirshfeld_moments_muB": [1.4, 1.3, -0.2, -0.5, 0.0], "moment_of_the_cell_muB": 2.0, "highest_filled_and_lowest_empty_level_on_the_mesh_from_the_vacuum_eV": [-4.49, -4.19], "binding_within_the_cluster_lifted_off_and_frozen_eV": 11.88, "binding_of_that_frozen_cluster_to_the_slab_eV": 6.52, "distance_to_its_periodic_image_ang": 9.8, "atoms_from_its_middle_ang": ["Ru 0.68 0.38 0.78", "Ru 0.05 -1.79 0.36", "Ru -2.17 -1.25 -0.36", "Ru -1.10 1.31 -0.38", "Ru 2.54 1.35 -0.39"], "nearest_slab_atoms_ang": ["Te -0.65 -0.46 -2.09", "Te 2.78 -0.73 -1.68", "Te 0.79 2.72 -1.53", "Te -2.79 2.70 -1.74", "Te 4.44 2.58 -1.72", "Te -2.61 -3.52 -1.65", "Te -4.39 -0.41 -1.70", "Te 0.92 -3.52 -1.71", "Mo 2.59 1.49 -3.45", "Mo -0.94 1.76 -3.54", "Mo -2.66 -1.50 -3.55"]}, "heaped": {"shape": "three-dimensional", "raised_atoms": 2, "distances_between_neighbours_ang": [2.27, 2.34, 2.34, 2.58, 2.59, 2.85, 2.85, 2.86], "each_atom's_nearest_in_the_slab_ang": ["Te 2.48, Te 2.60, Te 2.65", "Te 2.51, Te 2.61, Te 2.61", "Te 2.48, Te 2.60, Te 2.65", "Te 4.02", "Te 4.02"], "heights_over_the_clean_slab's_highest_atom_but_H_ang": [1.34, 1.33, 1.34, 3.3, 3.3], "largest_move_of_a_slab_atom_but_H_ang": 0.54, "bader_charge_e": -0.23, "atoms'_Hirshfeld_moments_muB": [0.5, 0.7, 0.5, 1.7, 1.7], "moment_of_the_cell_muB": 6.0, "highest_filled_and_lowest_empty_level_on_the_mesh_from_the_vacuum_eV": [-4.13, -3.9], "binding_within_the_cluster_lifted_off_and_frozen_eV": 13.25, "binding_of_that_frozen_cluster_to_the_slab_eV": 6.14, "distance_to_its_periodic_image_ang": 11.3, "atoms_from_its_middle_ang": ["Ru 0.14 1.73 -0.78", "Ru -1.28 -0.74 -0.79", "Ru 1.57 -0.75 -0.78", "Ru -0.78 0.86 1.18", "Ru 0.35 -1.10 1.18"], "nearest_slab_atoms_ang": ["Te 0.18 0.10 -2.65", "Te 1.94 -2.99 -2.05", "Te -1.62 3.17 -2.05", "Te -3.42 0.12 -2.02", "Te -1.60 -3.02 -2.02", "Te 1.99 3.18 -2.01", "Te 3.75 0.13 -2.01", "Mo -1.77 -1.02 -3.96", "Mo 0.19 2.35 -3.99", "Mo 2.13 -1.01 -3.99"]}, "reacted": {"shape": "planar", "distances_between_neighbours_ang": [2.58, 2.58, 2.71, 2.71, 2.87, 2.88], "each_atom's_nearest_in_the_slab_ang": ["Te 2.61, Te 2.61, Te 2.72, Mo 2.72, Mo 2.94, Mo 2.94", "Mo 2.41, Mo 2.53, Te 2.59, Te 2.64, Te 2.67", "Mo 2.50, Te 2.61, Te 2.61, Mo 2.65, Te 2.70, Te 2.83", "Mo 2.40, Mo 2.53, Te 2.60, Te 2.64, Te 2.67", "Mo 2.50, Te 2.61, Te 2.61, Mo 2.65, Te 2.70, Te 2.83"], "heights_over_the_clean_slab's_highest_atom_but_H_ang": [-3.33, -3.29, -2.84, -3.29, -2.84], "slab_bonds_parted": {"Mo–Te": 6}, "largest_move_of_a_slab_atom_but_H_ang": 1.62, "bader_charge_e": -1.1, "atoms'_Hirshfeld_moments_muB": [0.0, 0.0, 0.0, 0.0, 0.0], "moment_of_the_cell_muB": 0.0, "highest_filled_and_lowest_empty_level_on_the_mesh_from_the_vacuum_eV": [-4.64, -4.49], "distance_to_its_periodic_image_ang": 8.5, "atoms_from_its_middle_ang": ["Ru 0.65 -0.38 -0.21", "Ru -0.29 2.17 -0.17", "Ru 2.25 1.97 0.28", "Ru -2.02 -0.83 -0.17", "Ru -0.58 -2.93 0.28"], "nearest_slab_atoms_ang": ["Mo -1.18 0.68 1.49", "Mo 3.05 -0.09 1.45", "Mo 1.60 -2.60 1.45", "Mo 0.76 3.84 1.41", "Mo -2.95 -2.58 1.41", "Te 1.28 1.35 -2.07", "Te -0.53 -1.78 -2.07", "Te 1.14 -4.74 -0.45", "Te 4.68 1.39 -0.45", "Te -0.83 4.70 -0.68", "Te -4.48 -1.63 -0.68", "Te -2.85 1.65 -0.73", "Te -2.50 -4.68 -0.44", "Te 2.80 4.50 -0.44", "Te 2.96 -1.71 -0.70", "Te -0.69 -1.66 2.81", "Te 1.09 1.43 2.81", "Mo -4.26 0.17 1.36", "Mo -2.30 3.60 1.36", "Mo 4.74 3.54 1.32", "Mo -0.70 -5.87 1.32"]}}, "lone_adatom": {"binding_against_the_free_atom_eV": {"r²SCAN+rVV10": 4.13, "PBEsol": 5.05, "rev-vdW-DF2": 4.55}, "in_r²SCAN+rVV10": {"each_atom's_nearest_in_the_slab_ang": ["Mo 2.49, Mo 2.49, Mo 2.51, Te 2.68, Te 2.69, Te 2.69"], "heights_over_the_clean_slab's_highest_atom_but_H_ang": [-1.81], "largest_move_of_a_slab_atom_but_H_ang": 0.47, "bader_charge_e": -0.31, "atoms'_Hirshfeld_moments_muB": [0.5], "moment_of_the_cell_muB": 2.0, "highest_filled_and_lowest_empty_level_on_the_mesh_from_the_vacuum_eV": [-4.35, -4.18]}}, "free_atom's_unpaired_electrons": {"r²SCAN+rVV10": 4.0, "PBEsol": 4.0, "rev-vdW-DF2": 4.0, "HSE06+D3(BJ)": 4.0}, "bulk_metal_cohesive_energy_eV": {"r²SCAN+rVV10": 6.67, "PBEsol": 7.77, "rev-vdW-DF2": 7.16}, "clean_slab_in_r²SCAN+rVV10": {"band_edges_from_the_vacuum_on_a_3x3_mesh_through_Gamma_eV": [-5.07, -3.9]}, "other_runs": "Those of the lone adatom, the clean slab and the other references are in this pair's record of two atoms, and each smaller cluster's in its own.", "notes_on_the_results": {"doubts": ["The lone adatom lies 1.8 Å below the slab's highest atom but H, and so in the surface or a hollow of it.", "In r²SCAN+rVV10 the lone adatom has sunk into the surface, while 5 of the 5 atoms of the cluster that the energies use lie over 1.5 Å higher. So its bindings against lone adatoms include the cost of bringing those up, and don't say how atoms bind when they meet on top of the surface.", "With 2, 3, 4 and 5 Ru a reacted structure lies lower in r²SCAN+rVV10, so the intact ones that the energies use are only metastable.", "The program questioned the state or energy of the lone adatom in HSE06+D3(BJ) (unconfirmed_state)."]}, "run_times": ["relaxations with a learned potential, and not DFT, 5 runs (53 atoms): 1 to 13 s each on one shared H100.", "search for a cluster's structures on the learned potential PET-MAD-S v1.6.0 (53 atoms): 224 s on 8 vCPUs (Intel Xeon).", "search for a cluster's structures on the learned potential PET-OMat-S v1.0.0 (53 atoms): 170 s on 8 vCPUs (AMD EPYC).", "r²SCAN+rVV10 points of a first look at a cluster, in the DFT code, 9 runs (53 atoms): 290 to 1,115 s each on 8 vCPUs (AMD EPYC, AMD EPYC 9755, Intel Xeon).", "r²SCAN+rVV10 points of a first look at a cluster (first steps chosen on PET-MAD-S v1.6.0, corrected to them), in the DFT code, 8 runs (53 atoms): 382 to 1,217 s each on 8 vCPUs (AMD EPYC, AMD EPYC 9755, Intel Xeon).", "r²SCAN+rVV10 points of a first look at a cluster (first steps chosen on PET-OMat-S v1.0.0, corrected to them), in the DFT code, 5 runs (53 atoms): 603 to 860 s each on 8 vCPUs (AMD EPYC, AMD EPYC 9755, Intel Xeon).", "r²SCAN+rVV10 points that relax a cluster (first steps chosen on PET-OMat-S v1.0.0, corrected to them), in the DFT code, 4 runs (53 atoms): 27 to 37 s each on one H100.", "r²SCAN+rVV10 points that relax a cluster (first steps chosen on PET-MAD-S v1.6.0, corrected to them), in the DFT code, 3 runs (53 atoms): 32 to 86 s each on one H100.", "r²SCAN+rVV10 points that relax a cluster, in the DFT code (53 atoms): 22 s on one H100.", "r²SCAN+rVV10 points that relax a cluster, with the search for lower states (first steps chosen on PET-OMat-S v1.0.0, corrected to them), in the DFT code, 2 runs (53 atoms): 41 to 55 s each on one H100.", "r²SCAN+rVV10 points that relax a cluster, with the search for lower states (first steps chosen on PET-MAD-S v1.6.0, corrected to them), in the DFT code, 2 runs (53 atoms): 45 to 50 s each on one H100.", "search for a cluster's structures at the lone adatom's depth, on the learned potential PET-MAD-S v1.6.0 (53 atoms): 159 s on 16 vCPUs (AMD EPYC).", "search for a cluster's structures at the lone adatom's depth, on the learned potential PET-OMat-S v1.0.0 (53 atoms): 75 s on 16 vCPUs (Intel Xeon).", "r²SCAN+rVV10 points of a first look at a cluster (first steps chosen on PET-MAD-S v1.6.0, corrected to them), in the DFT code (53 atoms): 49 s on one H100.", "r²SCAN+rVV10 points of a first look at a cluster (first steps chosen on PET-OMat-S v1.0.0, corrected to them), in the DFT code (53 atoms): 31 s on one H100.", "PBEsol points that relax a cluster, with the search for lower states (first steps chosen on PET-OMat-S v1.0.0, corrected to them), in the DFT code, 2 runs (53 atoms): 32 to 46 s each on one H100.", "rev-vdW-DF2 points that relax a cluster, with the search for lower states (first steps chosen on PET-OMat-S v1.0.0, corrected to them), in the DFT code, 2 runs (53 atoms): 35 to 51 s each on one H100.", "r²SCAN+rVV10 single points of a cluster lifted off its slab, with the search for lower states, in the DFT code, 2 runs (5 atoms): 27 to 32 s each on one H100."]}